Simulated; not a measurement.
{"series": "Adsorption of CH4 on GaN(0001)", "what_changes": "how the surface is ended", "about": "These values are gathered from the members' own records, and the series may have further members that aren't given here. A pair of members is compared in the methods that have both. The methods disagree on it if two put it in opposite orders, each by more than any stated margin, and it's otherwise too close to tell if one is within that margin. Signs are counted likewise. A percentage is null where the mean size is within the margin. Agreement between methods doesn't show that they're right.", "quantities": [{"quantity": "adsorption energy, in eV", "methods_and_checks": ["Plane-wave PAW DFT, with one adsorbate in a periodic slab's cell. A learned potential proposed the poses, r²SCAN+rVV10 relaxed the best, and the other functionals took its lowest structure, which they relaxed again on metals and left as it was elsewhere, so another form may be lower in them. Each value is for the lowest structure found in which the adsorbate stays whole, counted from the clean slab and the free adsorbate, and is negative for binding. A member that reacted in every start, or in effect in its lowest structure, is missing. Reactions weren't searched for and no barrier was calculated, so a member with no remark on a lower product may be only metastable too. Members can also differ in their cell, as each one's coverage shows, and unlike surfaces in their slab's thickness and in how fully they're ended."], "members": [{"member": "GaN(0001), with three Cl for every four top Ga atoms", "note": "1.0 per nm²; no bond to the surface; its class is unchecked against measurements", "r²SCAN+rVV10": -0.12, "rev-vdW-DF2": -0.11, "RPBE-D3": -0.13, "HSE06-D3": -0.14, "ωB97M-V": -0.13}, {"member": "GaN(0001), with three F for every four top Ga atoms", "note": "1.0 per nm²; C partly bonded to the surface's Ga at 2.41 Å, with 2 Ga–F bonds of the slab opened; its class is unchecked against measurements", "r²SCAN+rVV10": -0.3, "rev-vdW-DF2": -0.12, "RPBE-D3": -0.17, "HSE06-D3": -0.32, "ωB97M-V": -0.25}, {"member": "GaN(0001), with H on three in four of the top Ga atoms", "note": "1.0 per nm²; no bond to the surface; its class is unchecked against measurements", "r²SCAN+rVV10": -0.36, "rev-vdW-DF2": -0.25, "RPBE-D3": -0.26, "HSE06-D3": -0.38, "ωB97M-V": -0.41}, {"member": "GaN(0001), with NH₂ on three in four of the top Ga atoms and NH₃ on the rest", "note": "1.0 per nm²; no bond to the surface; its class is unchecked against measurements", "r²SCAN+rVV10": -0.14, "rev-vdW-DF2": -0.12, "RPBE-D3": -0.15, "HSE06-D3": -0.15, "ωB97M-V": -0.15}, {"member": "GaN(0001), with OH on three in four of the top Ga atoms and H₂O on the rest", "note": "1.0 per nm²; no bond to the surface; counted from a metastable form of the clean slab; its class is unchecked against measurements", "r²SCAN+rVV10": -0.15, "rev-vdW-DF2": -0.13, "RPBE-D3": -0.15, "HSE06-D3": -0.16, "ωB97M-V": -0.15}], "agreement": {"margin": 0.05, "all methods": {"on_each_member's_sign": {"agree": 5, "disagree": 0}, "on_each_pair's_order": {"agree": 4, "disagree": 0, "too_close_to_tell": 6}}, "rev-vdW-DF2 against r²SCAN+rVV10": {"on_each_member's_sign": {"agree": 5, "disagree": 0}, "on_each_pair's_order": {"agree": 4, "disagree": 0, "too_close_to_tell": 6}, "mean_difference": 0.068, "mean_absolute_difference_as_percent_of_the_mean_size": 31.8, "mean_absolute_difference_in_changes_between_members_as_percent_of_their_mean_size": 67.2}, "RPBE-D3 against r²SCAN+rVV10": {"on_each_member's_sign": {"agree": 5, "disagree": 0}, "on_each_pair's_order": {"agree": 4, "disagree": 0, "too_close_to_tell": 6}, "mean_difference": 0.042, "mean_absolute_difference_as_percent_of_the_mean_size": 23.4, "mean_absolute_difference_in_changes_between_members_as_percent_of_their_mean_size": 60.9}, "HSE06-D3 against r²SCAN+rVV10": {"on_each_member's_sign": {"agree": 5, "disagree": 0}, "on_each_pair's_order": {"agree": 7, "disagree": 0, "too_close_to_tell": 3}, "mean_difference": -0.016, "mean_absolute_difference_as_percent_of_the_mean_size": 7.5, "mean_absolute_difference_in_changes_between_members_as_percent_of_their_mean_size": 4.7}, "ωB97M-V against r²SCAN+rVV10": {"on_each_member's_sign": {"agree": 5, "disagree": 0}, "on_each_pair's_order": {"agree": 7, "disagree": 0, "too_close_to_tell": 3}, "mean_difference": -0.004, "mean_absolute_difference_as_percent_of_the_mean_size": 11.2, "mean_absolute_difference_in_changes_between_members_as_percent_of_their_mean_size": 32.8}}}]}